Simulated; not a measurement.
{"formula": "Si(SeO3)2", "space_group": "P2_1/c", "property": "dielectric response", "method": {"name": "r²SCAN perturbation theory, at 0 K", "program": "dft", "known_error": "In our tests against measurements, in r²SCAN, electronic permittivities of main-group and closed-shell compounds were typically 4% too high (65 crystals), and static ones under 20 were 4% off (85, mostly measured at room temperature)."}, "notes": ["The indices and the reflectance, at normal incidence, hold well below the gap and above the vibrations, and the polarisability is by Clausius and Mossotti's relation. A single permittivity is a mean over directions, and the single index and the reflectance follow from the mean electronic permittivity. The principal indices are listed lowest first, and the birefringence is their spread.", "Tensors have x along a and y in the plane of a and b, and a Born tensor is that of the atom at its site's listed position, with a row for each direction of the field. An element's sites are numbered in the structure's order.", "The listed frequencies are harmonic, at Γ and transverse, with each degenerate set given once. Stability away from Γ wasn't calculated.", "The remaining notes are on the crystal's structure and ground state.", "The gap in r²SCAN is typically 20 to 30% too narrow, by our tests."], "structure": {"cell": {"a": 4.935, "b": 6.751, "c": 8.587, "beta": 124.29}, "sites": [["Si", "2a", 0, 0, 0], ["Se", "4e", 0.3013, 0.165, 0.788], ["O", "4e", 0.1897, 0.0913, 0.2333], ["O", "4e", 0.2688, 0.154, 0.9777], ["O", "4e", 0.2855, 0.7026, 0.5889]], "relaxed_in": "r²SCAN", "starting_structure": "a guess, made by putting other elements into another crystal's structure, and relaxing or resizing it with learned potentials"}, "values": {"static_permittivity": 7.07, "electronic_permittivity": 3.26, "ionic_permittivity": 3.82, "refractive_index": 1.8, "principal_refractive_indices": [1.756, 1.787, 1.87], "birefringence": 0.114, "reflectance_below_the_gap": 0.082, "electronic_polarisability_Å3_per_formula_unit": 12.1, "static_permittivity_tensor": [[8.42, 0, 0.03], [0, 6.16, 0], [0.03, 0, 6.64]], "electronic_permittivity_tensor": [[3.49, 0, -0.05], [0, 3.08, 0], [-0.05, 0, 3.2]], "born_charges_e": [{"site": "Si", "mean": 4.38, "tensor": [[5.03, -0.48, 0.69], [-0.01, 3.92, 1.33], [-0.4, -0.75, 4.2]]}, {"site": "Se", "mean": 2.95, "tensor": [[3.28, 0.18, -0.21], [0.01, 2.74, -1.0], [0, -1.15, 2.82]]}, {"site": "O1", "mean": -1.71, "tensor": [[-1.17, -0.2, -0.05], [-0.19, -2.22, -0.72], [0.02, -1.09, -1.73]]}, {"site": "O2", "mean": -1.77, "tensor": [[-2.33, -0.26, 0.95], [-0.5, -1.2, 0.39], [0.73, 0.16, -1.79]]}, {"site": "O3", "mean": -1.66, "tensor": [[-2.28, -0.2, -1.04], [-0.45, -1.28, -0.18], [-0.54, -0.24, -1.4]]}], "infrared_active_frequencies_cm-1": [116, 165, 177, 213, 246, 273, 282, 298, 304, 352, 403, 422, 431, 457, 469, 577, 583, 605, 619, 668, 684, 717, 723, 767, 768, 879, 887], "permittivity_that_each_adds": [0.03, 0.13, 0.12, 0.07, 0.0, 0.19, 0.11, 0.13, 0.03, 0.11, 0.64, 0.0, 0.15, 0.55, 0.01, 0.14, 0.2, 0.24, 0.22, 0.06, 0.13, 0.33, 0.02, 0.08, 0.12, 0.0, 0.0], "other_optical_frequencies_cm-1": [85, 140, 142, 168, 183, 201, 234, 237, 296, 351, 391, 435, 475, 484, 488, 504, 571, 610, 689, 693, 717, 834, 875, 888], "highest_polar_longitudinal_frequency_cm-1": 888}, "ground_state": {"method": "r²SCAN", "program": "dft", "energy_above_hull_meV_per_atom": 13, "magnetic_order": "none"}, "notes_on_the_results": {"notes": ["Of the 3.82 that the ions add to the mean permittivity, 0.64 comes from the vibration at 403 cm⁻¹ (kinetic energy 64% O and 27% Si), 0.55 from that at 457 cm⁻¹ (50% Si and 50% O) and 0.33 from that at 717 cm⁻¹ (85% O and 10% Se). The lowest vibration that adds 0.1 or more is at 165 cm⁻¹ (72% Se and 22% O), and adds 0.13. The polar vibrations' mean frequency, weighted by what each adds and taken over inverse squares, is 368 cm⁻¹. That leaves out those under 165 cm⁻¹, which together add only 0.03.", "The lowest optical vibration's kinetic energy is 62% Se and 38% O, and the highest one's 96% O.", "The structure's symmetry forbids piezoelectricity."]}, "run_times": {"this_property": ["r²SCAN DFPT Γ-point phonons, permittivity and Born charges with their ground state (18 atoms, 40 k-points, further k-points of its own for the field's response): 66 s on 16 vCPUs (Intel Xeon)."]}}